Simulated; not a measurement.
{"formula": "RaN", "space_group": "C2/m", "property": "a calculation that gave no result", "of": {"calculation": "magnetocrystalline anisotropy", "settings": {"functional": "r2SCAN", "self-consistent": false}}, "method": {"name": "magnetocrystalline anisotropy, for the crystal as relaxed in r²SCAN+rVV10", "program": "dft"}, "notes": ["The remaining notes are on the crystal's structure and ground state.", "Nearly all the compounds of Ra from which the hull is built are copies of like elements' compounds, so a missing competing phase is likelier than usual.", "r²SCAN+rVV10 can choose the wrong magnetic order, or give one to a crystal that really has none."], "caution": "The crystal's structure or ground state is in some doubt; see the notes after the results.", "structure": {"cell": {"a": 14.689, "b": 4.058, "c": 7.072, "beta": 91.83}, "sites": [["Ra", "4i", 0.141, 0, 0.4053], ["Ra", "4i", 0.3565, 0, 0.094], ["N", "4i", 0.0162, 0, 0.0814], ["N", "4i", 0.2632, 0, 0.7496]], "relaxed_in": "r²SCAN+rVV10", "starting_structure": "a guess, made by putting other elements into another crystal's structure, with its cell estimated from like compounds, by learned potentials and a fit to DFT's volumes"}, "ground_state": {"method": "r²SCAN+rVV10", "program": "dft", "energy_above_hull_meV_per_atom": 27, "magnetic_order": "antiferromagnetic"}, "notes_on_the_results": {"notes": ["The anisotropy is not settled, since second variation couldn't be solved, and self-consistent runs alone aren't made for an order of so low a symmetry. The finest k-mesh has 48 points, with a smearing of 0.05 eV.", "The remaining notes are on the crystal's structure and ground state.", "Where a spin is spread over several atoms, as here, the gap in r²SCAN+rVV10 was typically about half of HSE06's in our tests."]}, "run_times": {"this_calculation": ["r²SCAN single point with force-theorem magnetic anisotropy, stopped by an error (16 atoms, 48 k-points, spin-polarised): 3.2 min on 16 vCPUs (Intel Xeon).", "r²SCAN single point (16 atoms, 48 k-points, spin-polarised): 2.3 min on 16 vCPUs (Intel Xeon).", "pymatgen, Ewald sums of magnetic dipoles: 1 s on 4 vCPUs (AMD EPYC).", "Together these used 88 vCPU-minutes."]}}